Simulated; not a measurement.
{"formula": "Cm2Se2S", "space_group": "Cmcm", "property": "effective masses", "method": {"name": "r²SCAN+rVV10 without spin–orbit coupling or phonons, as the bare bands' conductivity masses, averaged over each edge's carriers at 300 K", "program": "The DFT code and BoltzTraP2 26.3.1", "known_error": "We have no test on magnets or on f bands, whose masses depend strongly on the functional."}, "notes": ["A carrier's mass is the harmonic mean over directions.", "The distance to the next band is the least at one k-point, among the states within 0.1 eV of the edge.", "A density-of-states mass is that of one band with both spins which would hold as many carriers.", "The moments are held in their order, which a real crystal may have lost at 300 K. Another order, even of nearly the same energy, can halve or double a heavy mass.", "In reality an actinide's 5f bands are much changed by spin–orbit coupling and by correlation, which are left out, so the figures for any edge that is made of them are only a rough guide.", "Coordinates of k are in the reciprocal axes of the conventional cell.", "The remaining notes are on the crystal's structure and ground state.", "Nearly all the compounds of Cm from which the hull is built are copies of like elements' compounds, so a missing competing phase is likelier than usual.", "r²SCAN+rVV10 can choose the wrong magnetic order, or give one to a crystal that really has none."], "caution": "Some of these results are doubtful; see the notes after them.", "structure": {"cell": {"a": 4.04, "b": 13.298, "c": 9.614}, "sites": [["Cm", "4a", 0, 0, 0], ["Cm", "4c", 0, 0.2612, 0.25], ["Se", "8f", 0, 0.3515, 0.5662], ["S", "4c", 0, 0.9032, 0.25]], "relaxed_in": "r²SCAN+rVV10", "starting_structure": "a guess, made by putting other elements into another crystal's structure, with its cell estimated from like compounds, by learned potentials and a fit to DFT's volumes"}, "values": {"electron_mass_mₑ": 0.5, "electron_masses_by_direction_mₑ": {"along a": 0.3, "along b": 0.69, "along c": 0.84}, "electron_density_of_states_mass_mₑ": 0.34, "effective_density_of_conduction_states_at_300_K_per_cm3": 4.9e+18, "conduction_bottom_at": "zone-boundary point k = (0, 1, 0)", "distance_to_the_next_conduction_band_of_its_spin_eV": 0.38, "distance_to_the_conduction_bottom_of_the_other_spin_eV": 0.34, "hole_mass_mₑ": 0.43, "hole_masses_by_direction_mₑ": {"along c": 0.2, "along b": 0.95, "along a": 1.0}, "hole_density_of_states_mass_mₑ": 0.35, "effective_density_of_valence_states_at_300_K_per_cm3": 5.1e+18, "valence_top_at": "Γ", "distance_to_the_next_valence_band_of_its_spin_eV": 0.39, "distance_to_the_valence_top_of_the_other_spin_eV": 0.43}, "ground_state": {"method": "r²SCAN+rVV10", "program": "dft", "energy_above_hull_meV_per_atom": 14, "magnetic_order": "ferrimagnetic"}, "notes_on_the_results": {"notes": ["The gap of these bands, 0.55 eV, is well under HSE06's, 0.97, so a light band's mass is probably too light.", "The remaining notes are on the crystal's structure and ground state.", "Its opposed Cm moments are equal, as in an antiferromagnet, and it counts as ferrimagnetic only because no symmetry relates their sites.", "At its size, the gap in r²SCAN+rVV10 is typically 20 to 40% too narrow, by our tests, and can be under half the real one."]}, "run_times": {"this_property": ["r²SCAN+rVV10 single point with band energies, 6 runs (10 atoms, 162 k-points, spin-polarised): from 19 s (bands at 52 k-points) to 1.8 min (bands at 236 k-points) on 16 vCPUs, summing to 5.9 min.", "BoltzTraP2, band interpolation and Boltzmann transport (10 atoms, 6 bands, 525 irreducible k-points): 30 s on 4 vCPUs (AMD EPYC).", "Together these used 96 vCPU-minutes."]}}